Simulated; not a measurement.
{"formula": "La2InN3", "space_group": "C2/c", "property": "band gap", "method": {"name": "HSE06, without phonons or spin–orbit coupling, but for the values that name the coupling", "program": "dft", "known_error": "In our tests on 150 semiconductors to which it gave 1 to 4 eV, HSE06 missed the measured gap by 0.3 eV on average, and was up to about 1 eV too narrow in ionic ones."}, "values": {"band_gap_eV": 2.61, "gap_type": "direct", "valence_top_at": "Γ", "conduction_bottom_at": "Γ", "least_direct_gap_eV": 2.61, "band_gap_with_spin_orbit_eV": 2.61}, "structure": {"cell": {"a": 5.991, "b": 11.255, "c": 12.42, "beta": 94.38}, "sites": [["La", "8f", 0.2175, 0.1112, 0.4254], ["La", "8f", 0.2311, 0.2064, 0.8561], ["In", "8f", 0.2189, 0.497, 0.3391], ["N", "4e", 0, 0.6227, 0.25], ["N", "4e", 0, 0.9662, 0.25], ["N", "8f", 0.148, 0.3155, 0.3845], ["N", "8f", 0.1854, 0.1073, 0.023]], "relaxed_in": "r²SCAN", "starting_structure": "a guess, made by putting other elements into another crystal's structure, and relaxing or resizing it with learned potentials"}, "ground_state": {"method": "r²SCAN", "program": "dft", "energy_above_hull_meV_per_atom": 40, "band_gap_eV": 2.05, "magnetic_order": "none"}, "notes_on_the_results": {"notes": ["Spin–orbit coupling doesn't change the gap in r²SCAN on this structure, and so is taken not to change HSE06's."]}, "run_times": {"this_property": ["HSE06 single point with band energies (24 atoms, 24 k-points, bands at 4 k-points): 37 s on 16 vCPUs (AMD EPYC).", "r²SCAN+SOC single point with band energies (24 atoms, 24 k-points, with a search for the band edges over many further k-points): 32 s on 16 vCPUs (AMD EPYC).", "Together these used 18 vCPU-minutes.", "Of these, the runs added for a study of the band edges with spin–orbit coupling (methods run: r²SCAN+SOC) used 8.5 vCPU-minutes.", "A calculation may also rest on runs that weren't added for it."]}}